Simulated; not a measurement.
{"series": "Single impacts of F at 25 eV on amorphous SiO₂, along the normal, aimed at point 1 of an evenly scattered sequence", "what_changes": "the surface's ending or coverage, and with it the atoms at the aim", "about": "These values are gathered from the members' own records, and the series may have further members that aren't given here. A pair of members is compared in the methods that have both. The methods disagree on it if two put it in opposite orders, each by more than any stated margin, and it's otherwise too close to tell if one is within that margin. Signs are counted likewise. A percentage is null where the mean size is within the margin. Agreement between methods doesn't show that they're right.", "quantities": [{"quantity": "the share of its energy that the projectile takes away, in %", "methods_and_checks": ["Each value is from one trajectory of a neutral atom into a slab at rest, by Born–Oppenheimer dynamics in VASP in the functional that is named. It hasn't been checked against measurements. The periodic cells are small, which can change what leaves and the damage. Such cells were tested against much larger ones with Ar, on a learned potential. Where either cell lost an atom off its top, both lost as many in about 70%. The counts of broken bonds differed by 28% of their mean. Bonds are judged by distance."], "members": [{"member": "a rearranged form of amorphous SiO₂ with F", "note": "In r²SCAN: The F hasn't left by the end, when it's 1.3 Å beneath the host's top, with 0.2 eV of kinetic energy. Knocked out through the back: O. The impact reaches the slab's back, so the slab wasn't relaxed. Its own record lists a doubt.", "r²SCAN": 0.0}, {"member": "amorphous SiO₂ with 1.4 free OH per nm²", "note": "In r²SCAN: The F hasn't left by the end, when it's 0.1 Å beneath the host's top, with 0.1 eV of kinetic energy. Knocked out through the back: O. The impact reaches the slab's back, so the slab wasn't relaxed. Its own record lists a doubt.", "r²SCAN": 0.0}]}, {"quantity": "the projectile's greatest depth beneath the top layer of Si atoms, in Å", "methods_and_checks": ["Each value is from one trajectory of a neutral atom into a slab at rest, by Born–Oppenheimer dynamics in VASP in the functional that is named. It hasn't been checked against measurements. That layer's height is the one above which the slab at rest has about one such atom per 30 Å²."], "members": [{"member": "a rearranged form of amorphous SiO₂ with F", "note": "Its highest Si, which is bonded to 3 O and 1 F, lies 1.1 Å above that layer, and its highest atom of any kind 2.3 Å. Its own record lists a doubt.", "r²SCAN": 0.38}, {"member": "amorphous SiO₂ with 1.4 free OH per nm²", "note": "Its highest Si, which is bonded to 4 O, lies 0.7 Å above that layer, and its highest atom of any kind 1.8 Å. Its own record lists a doubt.", "r²SCAN": -0.52}]}, {"quantity": "the greatest kinetic energy of any of the slab's atoms, in eV", "methods_and_checks": ["Each value is from one trajectory of a neutral atom into a slab at rest, by Born–Oppenheimer dynamics in VASP in the functional that is named. It hasn't been checked against measurements."], "members": [{"member": "a rearranged form of amorphous SiO₂ with F", "note": "Its own record lists a doubt.", "r²SCAN": 17.11}, {"member": "amorphous SiO₂ with 1.4 free OH per nm²", "note": "Its own record lists a doubt.", "r²SCAN": 18.14}]}, {"quantity": "the potential energy at the step with the greatest force on the projectile, in eV", "methods_and_checks": ["Single points in VASP on structures from one r²SCAN trajectory for each member, counted from the slab at rest and the projectile far away. All the methods share those structures, and what an impact leaves is partly chance, so their agreement doesn't make a jump between members a trend. No such energy has been checked against a measurement."], "members": [{"member": "a rearranged form of amorphous SiO₂ with F", "note": "Its own record lists a doubt.", "r²SCAN": 10.37, "r²SCAN+rVV10": 10.28, "PBEsol": 9.43, "RPBE": 10.48}, {"member": "amorphous SiO₂ with 1.4 free OH per nm²", "note": "Its own record lists a doubt.", "r²SCAN": 11.42, "r²SCAN+rVV10": 11.33, "PBEsol": 10.3, "RPBE": 11.49}], "agreement": {"margin": 0.2, "all methods": {"on_each_member's_sign": {"agree": 2, "disagree": 0}, "on_each_pair's_order": {"agree": 1, "disagree": 0}}, "r²SCAN+rVV10 against r²SCAN": {"on_each_member's_sign": {"agree": 2, "disagree": 0}, "on_each_pair's_order": {"agree": 1, "disagree": 0}, "mean_difference": -0.09, "mean_absolute_difference_as_percent_of_the_mean_size": 0.8, "mean_absolute_difference_in_changes_between_members_as_percent_of_their_mean_size": 0.0}, "PBEsol against r²SCAN": {"on_each_member's_sign": {"agree": 2, "disagree": 0}, "on_each_pair's_order": {"agree": 1, "disagree": 0}, "mean_difference": -1.03, "mean_absolute_difference_as_percent_of_the_mean_size": 9.5, "mean_absolute_difference_in_changes_between_members_as_percent_of_their_mean_size": 17.1}, "RPBE against r²SCAN": {"on_each_member's_sign": {"agree": 2, "disagree": 0}, "on_each_pair's_order": {"agree": 1, "disagree": 0}, "mean_difference": 0.09, "mean_absolute_difference_as_percent_of_the_mean_size": 0.8, "mean_absolute_difference_in_changes_between_members_as_percent_of_their_mean_size": 3.8}}}]}